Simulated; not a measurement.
{"formula": "Sr6Ga5", "space_group": "Immm", "property": "magnetic ground state among collinear orders", "method": {"name": "r²SCAN", "program": "dft", "known_error": "On metals with no moment on V to Ni or in an f shell in our tests, it told rightly whether a magnet has a net moment or is an antiferromagnet in 4 of 7, gave moments to 7 of 18 that have no magnetic order, and made weak magnets' moments several times too large. Its competing phases and elements may have used any of our builds. Put on one zero, their energies agreed within 0.13 meV per atom in nine of ten, but about one magnetic run in fifty ended in another state."}, "notes": ["The moments are spins alone, and a site's is that within a sphere whose radius is about 0.4 of its atom's shortest bond.", "A label such as Ga1 counts that element's sites, in the structure's order."], "caution": "Some of these results are doubtful; see the notes after them.", "structure": {"cell": {"a": 5.476, "b": 7.821, "c": 16.458}, "sites": [["Sr", "4g", 0, 0.2462, 0], ["Sr", "8l", 0, 0.2505, 0.3351], ["Ga", "2b", 0, 0.5, 0.5], ["Ga", "4i", 0, 0, 0.1712], ["Ga", "4j", 0.5, 0, 0.3291]], "relaxed_in": "r²SCAN", "starting_structure": "a guess, made by putting other elements into a known structure and scaling its cell"}, "values": {"magnetic_order": "ferrimagnetic", "kind_of_order_is_decided_in_this_method": true, "net_moment_μB_per_formula_unit": 1.04, "magnetisation_T": 0.034, "site_moments_μB": {"Ga1": 0.33, "Ga2": -0.26, "Ga3": 0.34}, "spin_polarisation_at_fermi_level_percent": -76, "list_of_orders": [{"order": "the ground state's order (spins opposed in all of the Ga2–Ga3 pairs at 3.77 Å and none of the Ga3–Ga3 pairs at 5.44 Å)", "energy_meV_per_magnetic_atom": 0}, {"order": "spins opposed in half of the Ga3–Ga3 pairs at 5.44 Å (0.2 μB on only 1/5 of the Ga)", "energy_meV_per_magnetic_atom": 10.7}, {"order": "no moments", "energy_meV_per_magnetic_atom": 11.6}]}, "ground_state": {"method": "r²SCAN", "program": "dft", "energy_above_hull_meV_per_atom": 110}, "notes_on_the_results": {"notes": ["By their coarse meshes of k-points, the list's energies can be several meV off.", "The polarisation is averaged over about 0.1 eV, and is negative since it favours the minority spin.", "Spins are opposed in all of the Ga2–Ga3 pairs at 3.77 Å and in all at 3.91 Å. DFT often gives a metal weak moments that the real one lacks, so this one's may not be real.", "This is the lowest state found from 27 collinear starts. The list's distances and energies, per Ga, are from rougher runs with fewer k-points, on the structure relaxed from parallel spins. Some spins of a parallel start turned over by themselves, so there is no relaxed parallel state to compare with."]}}